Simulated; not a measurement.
{"formula": "Ti2MnFe3", "space_group": "R-3m", "property": "plasma frequency and Fermi velocity", "method": {"name": "r²SCAN", "program": "The DFT code and BoltzTraP2 26.3.1", "known_error": "In our tests on 28 metals, its plasma frequencies missed the measured ones by 13% in the median and were mostly too high, most of all in the magnets Fe and FeSn, at 1.7 and 2.6 times the measured."}, "notes": ["BoltzTraP2 interpolated the bands from 288 irreducible k-points. The sums over the Fermi surface are at 300 K, without spin–orbit coupling. The plasma frequency is Drude's, unscreened. All electrons are taken to have one mean free path λ, which isn't calculated. Correlations that make electrons heavier are left out.", "These are the figures of the magnetic order that is given, and can change much with that order.", "The remaining notes are on the crystal's structure and ground state.", "r²SCAN can give a metal moments that are too large, or that the real one lacks, and can choose the wrong order."], "structure": {"cell": {"a": 4.806, "c": 12.108}, "sites": [["Ti", "6c", 0, 0, 0.3755], ["Mn", "3a", 0, 0, 0], ["Fe", "9d", 0.5, 0, 0.5]], "relaxed_in": "r²SCAN", "starting_structure": "a guess, made by putting other elements into a known structure and scaling its cell"}, "values": {"plasma_frequency_eV": 3.46, "rms_fermi_velocity_1e5_m_per_s": 3.94, "resistivity_times_mean_free_path_1e-16_ohm_m2": 17.3, "lowest_plasma_frequency_eV": 3.24, "highest_plasma_frequency_eV": 3.57, "resistivity_times_mean_free_path_along_best_axis_1e-16_ohm_m2": 16.2, "resistivity_times_mean_free_path_along_worst_axis_1e-16_ohm_m2": 20.2, "spin_polarisation_of_current_percent": 20}, "ground_state": {"method": "r²SCAN", "program": "dft", "energy_above_hull_meV_per_atom": 0, "magnetic_order": "ferrimagnetic"}, "notes_on_the_results": {"notes": ["The plasma frequency is 3.57 eV in the ab plane and 3.24 along c, with a root mean square of 3.46.", "The resistivity times λ is 16.2 × 10⁻¹⁶ Ω m² in the ab plane and 20.2 along c, with a harmonic mean of 17.3.", "The mean plasma frequency is 2.68 eV for the majority spin and 2.20 eV for the minority spin, which add in squares. In these sums the two spins have 0.19 and 0.20 states per eV and atom, with root-mean-square velocities of 4.38 and 3.48 × 10⁵ m/s. With one relaxation time, the current's spin polarisation is 20%, in favour of the majority spin."]}, "run_times": {"this_property": ["r²SCAN single point with band energies, 3 runs (6 atoms, 10×10×10 k-mesh, spin-polarised): from 7 s (bands at 111 k-points) to 20 s (bands at 288 k-points) on 16 vCPUs, summing to 36 s.", "BoltzTraP2, band interpolation and Boltzmann transport, 2 runs (6 atoms): 9 s (9 bands, 111 irreducible k-points) and 10 s (10 bands, 288 irreducible k-points) on 4 vCPUs (AMD EPYC).", "Together these used 11 vCPU-minutes."]}}